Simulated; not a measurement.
{"formula": "Cs2Ag2ZrS4", "space_group": "P4_2/mcm", "property": "effective masses", "method": {"name": "r²SCAN+rVV10 without spin–orbit coupling or phonons, as the bare bands' conductivity masses, averaged over each edge's carriers at 300 K", "program": "The DFT code and BoltzTraP2 26.3.1", "known_error": "In our tests against HSE06 with spin–orbit coupling, r²SCAN's mean masses were 8% off for the electrons of 12 semiconductors and 13% off for the holes of nine, which were mostly too light."}, "notes": ["A carrier's mass is the harmonic mean over directions.", "The distance to the next band is the least at one k-point, among the states within 0.1 eV of the edge.", "The remaining notes are on the crystal's structure and ground state.", "r²SCAN+rVV10 puts Cu's and Ag's filled d levels too high, so such a compound's gap is typically 0.6 to 1.1 eV too narrow, and can close."], "values": {"electron_mass_mₑ": 0.71, "electron_density_of_states_mass_mₑ": 0.79, "effective_density_of_conduction_states_at_300_K_per_cm3": 1.8e+19, "conduction_bottom_at": "Γ", "distance_to_the_next_conduction_band_eV": 0.02, "hole_mass_mₑ": 0.84, "hole_masses_by_direction_mₑ": {"in the ab plane": 0.61, "along c": 3.3}, "hole_density_of_states_mass_mₑ": 0.98, "effective_density_of_valence_states_at_300_K_per_cm3": 2.4e+19, "valence_top_at": "M", "distance_to_the_next_valence_band_eV": 0.0}, "structure": {"cell": {"a": 6.102, "c": 13.761}, "sites": [["Cs", "4i", 0.2705, 0.2705, 0], ["Ag", "4e", 0, 0.5, 0.25], ["Zr", "2b", 0, 0, 0.25], ["S", "8o", 0.2279, 0.2279, 0.3528]], "relaxed_in": "r²SCAN+rVV10", "starting_structure": "a guess, made by putting other elements into another crystal's structure, and relaxing or resizing it with learned potentials"}, "ground_state": {"method": "r²SCAN+rVV10", "program": "dft", "energy_above_hull_meV_per_atom": 1, "magnetic_order": "none"}, "run_times": {"this_property": ["r²SCAN+rVV10 single point with band energies, 5 runs (18 atoms, 16 k-points): from 11 s (bands at 18 k-points) to 57 s (bands at 320 k-points) on 16 vCPUs (Intel Xeon), summing to 3.1 min.", "r²SCAN+rVV10 single point with band energies (18 atoms, 16 k-points, bands at 11 k-points): 12 s on 4 vCPUs (Intel Xeon).", "BoltzTraP2, band interpolation and Boltzmann transport (18 atoms, 9 bands, 247 irreducible k-points): 5 s on 4 vCPUs (Intel Xeon).", "Together these used 52 vCPU-minutes."]}}